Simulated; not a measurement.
{"formula": "Fr2K3H5", "space_group": "C2/m", "property": "orbital make-up of the electronic states", "method": {"name": "r²SCAN+rVV10, with Löwdin's projections of the states", "program": "our DFT code", "known_error": "In our tests on 61 crystals, our DFT code and VASP agreed within 0.05 eV on a centre and 1 point on a share nine times in ten, but another choice of orbitals often changes a share by 10 to 60% of itself, and typically moves a centre by 0.1 eV, or by 0.3 for an early metal's d and 0.7 for a metal's p."}, "notes": ["Our DFT code projects the states on free atoms' orbitals, made orthogonal by Löwdin's method, and our own script averages over energy, so counts and shares are approximate.", "A shell's centre is the mean energy of the middle 80% of its filled states, over all its element's atoms, and its marks are the means around their 10% and 90% points. Its count includes its share of the bonds, so a formally empty shell has one too.", "Energies are from the valence-band top, and states are counted down to −12 eV, or −17 for K 3p. A shell may have gaps between its marks, so its centre is a mean and needn't be a level. Weight in a distant band can pull a mark far out, and the centre too.", "The shares of the highest filled and the lowest empty state are means over any states that are degenerate with them. Those within 0.3 eV can differ, since a flatter band nearby can outweigh that state.", "The values leave out spin–orbit coupling.", "The remaining notes are on the crystal's structure and ground state.", "Nearly all the compounds of Fr from which the hull is built are copies of like elements' compounds, so a missing competing phase is likelier than usual.", "The gap in r²SCAN+rVV10 is typically 20 to 30% too narrow, by our tests."], "caution": "Some of these results are doubtful; see the notes after them.", "values": {"filled_shells": {"K 3p": {"electrons_per_atom": 6.0, "centre_eV": -13.19, "lower_mark_eV": -13.3, "upper_mark_eV": -13.1}, "H 1s": {"electrons_per_atom": 1.6, "centre_eV": -0.55, "lower_mark_eV": -1.1, "upper_mark_eV": -0.2}}, "shares_within_0.3_eV_of_the_valence_band_top_percent": {"H 1s": 88, "the rest": 12}, "shares_within_0.3_eV_of_the_conduction_band_bottom_percent": {"H 1s": 3, "the rest": 97}, "shares_of_the_highest_filled_state_percent": {"H 1s": 92, "the rest": 8}, "shares_of_the_lowest_empty_state_percent": {"the rest": 100}}, "structure": {"cell": {"a": 14.664, "b": 4.25, "c": 10.506, "beta": 125.49}, "sites": [["Fr", "4i", 0.1743, 0, 0.7679], ["K", "2a", 0, 0, 0], ["K", "4i", 0.3868, 0, 0.6227], ["H", "2d", 0, 0.5, 0.5], ["H", "4i", 0.1925, 0, 0.3161], ["H", "4i", 0.4159, 0, 0.0878]], "relaxed_in": "r²SCAN+rVV10", "starting_structure": "a guess, made by putting other elements into another crystal's structure, with its cell estimated from like compounds, by learned potentials and a fit to DFT's volumes"}, "ground_state": {"method": "r²SCAN+rVV10", "program": "our DFT code", "energy_above_hull_meV_per_atom": 16, "magnetic_order": "none"}, "notes_on_the_results": {"notes": ["The highest energy at which K 3p holds most of the states is −13.02 eV, and the next band begins 5.25 eV above that.", "The rest of the states lies in shells that aren't named, such as most elements' outer s, or in no orbital, as between the atoms. At the conduction-band bottom it is so large that the named shells are a poor description. Most metals' empty p shells aren't projected on, so their neighbours' counts and shares take in part of that weight."]}, "run_times": {"this_property": ["Our DFT code, r²SCAN+rVV10 single point with density of states (10 atoms, 7×7×7 k-mesh, 14×14×14 k-mesh for the density of states): 97 s on 16 vCPUs (Intel Xeon)."]}}